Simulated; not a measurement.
{"formula": "YMg5Rh", "space_group": "Cmcm", "property": "Bader charges", "method": {"name": "r²SCAN, with Bader's analysis of the density", "program": "our DFT code", "known_error": "In our tests on over 100 crystals, our DFT code's and VASP's mean charges of an element differed by 0.01 e in the median, and by about 0.3 e at most, in perchlorates, where our DFT code's match a calculation with all the electrons."}, "notes": ["Sites are numbered by element in the order of the structure's list, and are given only where an element's atoms differ by 0.05 e or more.", "A Bader charge is not an oxidation state: in a salt it's usually smaller, and in an alloy it also counts how the atoms share the space.", "Our own script averages the atoms' charges, and gives any maximum of the density on a bond between two like atoms of a non-metal or metalloid to those atoms.", "Electrons between the atoms, as in an electride, count as an atom's unless the density has a maximum there."], "values": {"mean_charges_e": {"Y": 1.5, "Mg": 0.55, "Rh": -4.23}, "charges_of_unlike_sites_e": {"Mg1": -0.39, "Mg2": 0.48, "Mg3": 1.08}, "mean_basin_volumes_Å3": {"Y": 18.4, "Mg": 16.9, "Rh": 49.5}}, "structure": {"cell": {"a": 4.267, "b": 10.046, "c": 14.2}, "sites": [["Y", "4c", 0, 0.1132, 0.25], ["Mg", "4a", 0, 0, 0], ["Mg", "8f", 0, 0.2953, 0.5758], ["Mg", "8f", 0, 0.4002, 0.1432], ["Rh", "4c", 0, 0.8197, 0.25]], "relaxed_in": "r²SCAN", "starting_structure": "a guess, made by putting other elements into another crystal's structure, and relaxing or resizing it with learned potentials"}, "ground_state": {"method": "r²SCAN", "program": "our DFT code", "energy_above_hull_meV_per_atom": 0, "magnetic_order": "none"}, "run_times": {"this_property": ["Our DFT code, r²SCAN single point with Bader charges (14 atoms, 324 k-points): 19 s on 16 vCPUs (AMD EPYC)."]}}